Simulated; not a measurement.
{"material": "ZrO2 with Si on 12.5% of the cation sites, as a (001) film at 0% biaxial strain", "wanted": "its permittivity, stiffness and piezoelectric constants", "method": "Plane-wave PAW r²SCAN+rVV10 relaxations, in a cell of 96 sites, from starts that the learned potential PET-MAD proposed.", "no_result": "No stress-free polar phase was found for this composition, so there was no plane from which to strain a film.", "run_times": ["one phase's search with PET-MAD, and its r²SCAN+rVV10 relaxations, 3 runs (96 atoms): 681 to 745 s each on 4 vCPUs (AMD EPYC).", "one phase's search with PET-MAD, and its r²SCAN+rVV10 relaxations, 3 runs (96 atoms): 325 to 881 s each on 8 vCPUs (AMD EPYC)."]}